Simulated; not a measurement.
{"subject": "Diffusion of the O vacancy, at charge +2, along the (101) twin boundary of HfO2 (monoclinic)", "series": ["Vacancies, alone or with a guest, diffusing along the (101) twin boundary of HfO2 (monoclinic), in which the moving element or its charge changes", "Diffusion of the O vacancy, at charge +2, along grain boundaries of HfO2 (monoclinic), in which the boundary changes"], "method": "Plane-wave PAW r²SCAN, at a cutoff of 540 eV, with no spin–orbit coupling, zero-point energy, tunnelling or entropy. The periodic cell has 240 sites and one defect, 9.5 Å from its images. Its size is fixed, as are the atoms at its second boundary, 16.9 Å away. The perfect crystal's cell has 240 sites, and meshes that are about as dense. A learned potential proposed the defect's forms and the hops between them, some of several atoms at once, within about 4.5 Å of the boundary. An optimiser of ours then relaxed on r²SCAN's forces the forms that might be lowest, and the forms and saddles of the lowest routes, aiming at 0.03 eV/Å, on 2 k-points and with a Gaussian smearing of 0.01 eV. Those runs had no spin. Each relaxed hop was traced from end to end, in steps that move no atom by more than about 0.7 Å, so a short one may have no points but its ends and its top. No frequencies were calculated. Each energy is a single point on 2 k-points, with a search for lower electronic states, extrapolated from a smearing of 0.01 eV. In the hybrids that search is the program's lighter one. The other methods are such single points on r²SCAN's deciding structures, on 2 k-points, scaled to their own volume of HfO2: HSE06 (510 eV, lengths × 1), DD-PBE0 (510 eV, lengths × 1.001) and PBEsol (510 eV, lengths × 0.9974). Lengths, charges and moments are r²SCAN's. DD-PBE0 is a dielectric-dependent hybrid, whose share of exact exchange, 0.22, is one over r²SCAN's electronic permittivity of the host. The cell's charge is fixed, on a uniform background, with no correction for its images. Levels are means over the k-points, counted from the perfect crystal's valence edge. One with little share near the defect is the host's. The cell's charge bends the bands, and so shifts them by tenths of an eV or more. A route is a chain of hops that carries the defect on without end, at least partly along the named direction, and its migration barrier is its highest point over that defect's lowest form. Of the host's atoms only O was sent from site to site, so forms and routes with antisites weren't sought, though any that turned up count. They could raise or lower the barrier. The clean boundary has the crystal's composition, and a strongly bound defect may mean that a real one doesn't. Each migration barrier counts from the lowest state in its own cell, so where the boundary binds the mover it can have a higher one than the crystal and still carry more.", "known_errors": "In random cases with a gap, a second search, twice as hard and on another potential, changed the easiest direction's value by 0.14 eV on average (10% of the mean value), and by over 0.1 eV in 2 of 12, and the other direction's by 0.05 eV on average (3% of the mean value), and by over 0.1 eV in 1 of 10. In tests, mostly of metals' grain boundaries, a new search in a cell of about twice the area changed the easiest direction's value by 0.15 eV on average (8% of the mean value), and by over 0.1 eV in 7 of 12, and the other direction's by 0.13 eV on average (6% of the mean value), and by over 0.1 eV in 3 of 11. One ordered boundary or interface at 0 K isn't a real one, which is more disordered and has many routes.", "lab_check": "This sort missed its lab check, of migration barriers in oxides. The mean error of r²SCAN was 2.69 eV for 6 measured activation energies, none in HfO₂ (75% of their size, with all of ours too low). Differences between movers in one oxide were off by 2.33 eV, or 166% of their measured size. A measured one can include the cost of forming the defect, which a migration barrier doesn't.", "clean_boundary": {"method": "r²SCAN", "crystal": "monoclinic", "disorientation_deg": 180.0, "energy_J_m2": 0.624, "excess_volume_A": 0.1, "roomiest_hole_radius_A": 2.08, "roomiest_hole_radius_in_the_bulk_A": 2.03, "repeat_in_coincidence_cells": 1, "found_by": "A search of 1,187 trials on interatomic potentials, ranked by the learned PET-MAD, varied the grains' slide, the boundary's number of atoms and its repeat, at the crystal's composition. r²SCAN relaxed the lowest candidates, and this is the lowest of those that ended soundly, or the simplest that ties with it."}, "gap_of_the_perfect_crystal_eV": {"r²SCAN": 4.59, "HSE06": 5.68, "DD-PBE0": 6.15, "PBEsol": 4.0}, "in_the_perfect_crystal": [{"defect": "the O vacancy", "searched": {"PET-MAD": {"starts": 10, "forms": 2, "paths": 21}, "r²SCAN": {"forms": 2, "paths": 1, "further_tops_looked_at": 1}}, "forms": [{"form": "A", "emptiest_O_site_before_it_was_emptied": {"neighbours_A": {"Hf": [2.04, 2.05, 2.14]}, "next_atom_beyond_those_A": 2.53, "Voronoi_volume_A3": 13.2}, "nearest_atom_to_that_site_now_A": 2.16, "levels": {"r²SCAN": {"highest_filled": {"eV": 0.01, "share_near_the_defect": 0.02}, "lowest_empty": {"eV": 3.97, "share_near_the_defect": 0.82}}, "HSE06": {"highest_filled": {"eV": 0.01, "share_near_the_defect": 0.02}, "lowest_empty": {"eV": 5.03, "share_near_the_defect": 0.83}}}, "over_the_lowest_form_eV": {"r²SCAN": 0.0}}, {"form": "B", "emptiest_O_site_before_it_was_emptied": {"neighbours_A": {"Hf": [2.14, 2.16, 2.24, 2.25]}, "next_atom_beyond_those_A": 2.53, "Voronoi_volume_A3": 12.2}, "nearest_atom_to_that_site_now_A": 2.18, "levels": {"r²SCAN": {"highest_filled": {"eV": 0.01, "share_near_the_defect": 0.02}, "lowest_empty": {"eV": 3.8, "share_near_the_defect": 0.83}}}, "over_the_lowest_form_eV": {"r²SCAN": 0.64}}], "main_hops": [{"hop": 1, "between_forms": ["A", "A"], "atoms_that_move_A": [["O", 2.44]], "O_at_the_top": {"neighbours_A": {"Hf": [2.06, 2.24]}, "next_atom_beyond_those_A": 2.54, "Voronoi_volume_A3": 15.1, "Bader_charge_e": -1.39}, "levels": {"r²SCAN": {"highest_filled": {"eV": 0.0, "share_near_the_defect": 0.03}, "lowest_empty": {"eV": 4.22, "share_near_the_defect": 0.81}}, "HSE06": {"highest_filled": {"eV": 0.01, "share_near_the_defect": 0.03}, "lowest_empty": {"eV": 5.26, "share_near_the_defect": 0.81}}}, "top_over_its_two_ends_eV": {"r²SCAN": [0.81, 0.81]}, "top_over_the_lowest_form_eV": {"r²SCAN": 0.81}}], "lowest_route_in_any_direction": {"hops_in_a_repeat": 2, "repeat_A": 5.29, "highest_hop": 1, "migration_barrier_eV": {"r²SCAN": 0.81, "HSE06": 0.84, "DD-PBE0": 0.83, "PBEsol": 0.77}}}], "at_the_boundary": [{"defect": "the O vacancy", "searched": {"PET-MAD": {"starts": 42, "forms": 31, "paths": 199}, "r²SCAN": {"forms": 17, "paths": 5, "further_tops_looked_at": 10}}, "forms": [{"form": "A", "emptiest_O_site_before_it_was_emptied": {"height_A": 1.5, "neighbours_A": {"Hf": [2.02, 2.07, 2.1]}, "next_atom_beyond_those_A": 2.51, "Voronoi_volume_A3": 12.5}, "nearest_atom_to_that_site_now_A": 1.83, "host_atoms_well_off_their_sites": 1, "levels": {"r²SCAN": {"highest_filled": {"eV": 0.19, "share_near_the_defect": 0.0}, "lowest_empty": {"eV": 4.01, "share_near_the_defect": 0.73}}, "HSE06": {"highest_filled": {"eV": 0.21, "share_near_the_defect": 0.0}, "lowest_empty": {"eV": 5.05, "share_near_the_defect": 0.74}}}, "over_the_lowest_form_eV": {"r²SCAN": 0.0}}, {"form": "B", "emptiest_O_site_before_it_was_emptied": {"height_A": 1.5, "neighbours_A": {"Hf": [2.02, 2.07, 2.1]}, "next_atom_beyond_those_A": 2.51, "Voronoi_volume_A3": 12.5}, "nearest_atom_to_that_site_now_A": 1.85, "levels": {"r²SCAN": {"highest_filled": {"eV": 0.2, "share_near_the_defect": 0.0}, "lowest_empty": {"eV": 4.0, "share_near_the_defect": 0.74}}}, "over_the_lowest_form_eV": {"r²SCAN": 0.1}}, {"form": "C", "emptiest_O_site_before_it_was_emptied": {"height_A": 0.19, "neighbours_A": {"Hf": [2.18, 2.25, 2.27, 2.32], "O": [2.52, 2.57, 2.57, 2.62, 2.74]}, "next_atom_beyond_those_A": 2.96, "Voronoi_volume_A3": 12.8}, "nearest_atom_to_that_site_now_A": 1.89, "levels": {"r²SCAN": {"highest_filled": {"eV": 0.17, "share_near_the_defect": 0.0}, "lowest_empty": {"eV": 4.3, "share_near_the_defect": 0.64}}}, "over_the_lowest_form_eV": {"r²SCAN": 0.2}}, {"form": "D", "emptiest_O_site_before_it_was_emptied": {"height_A": 4.81, "neighbours_A": {"Hf": [2.03, 2.05, 2.13]}, "next_atom_beyond_those_A": 2.54, "Voronoi_volume_A3": 13.1}, "nearest_atom_to_that_site_now_A": 1.86, "host_atoms_well_off_their_sites": 2, "levels": {"r²SCAN": {"highest_filled": {"eV": 0.3, "share_near_the_defect": 0.0}, "lowest_empty": {"eV": 3.99, "share_near_the_defect": 0.74}}}, "over_the_lowest_form_eV": {"r²SCAN": 0.22}}, {"form": "E", "emptiest_O_site_before_it_was_emptied": {"height_A": 3.68, "neighbours_A": {"Hf": [2.05, 2.05, 2.17]}, "next_atom_beyond_those_A": 2.47, "Voronoi_volume_A3": 13.4}, "nearest_atom_to_that_site_now_A": 1.59, "host_atoms_well_off_their_sites": 1, "levels": {"r²SCAN": {"highest_filled": {"eV": 0.2, "share_near_the_defect": 0.0}, "lowest_empty": {"eV": 4.29, "share_near_the_defect": 0.62}}}, "over_the_lowest_form_eV": {"r²SCAN": 0.23}}, {"form": "F", "emptiest_O_site_before_it_was_emptied": {"height_A": 3.68, "neighbours_A": {"Hf": [2.05, 2.05, 2.17]}, "next_atom_beyond_those_A": 2.47, "Voronoi_volume_A3": 13.4}, "nearest_atom_to_that_site_now_A": 1.46, "host_atoms_well_off_their_sites": 1, "levels": {"r²SCAN": {"highest_filled": {"eV": 0.19, "share_near_the_defect": 0.0}, "lowest_empty": {"eV": 4.35, "share_near_the_defect": 0.59}}}, "over_the_lowest_form_eV": {"r²SCAN": 0.28}}, {"form": "G", "emptiest_O_site_before_it_was_emptied": {"height_A": 3.16, "neighbours_A": {"Hf": [2.16, 2.16, 2.23, 2.26]}, "next_atom_beyond_those_A": 2.53, "Voronoi_volume_A3": 12.2}, "nearest_atom_to_that_site_now_A": 2.03, "host_atoms_well_off_their_sites": 1, "levels": {"r²SCAN": {"highest_filled": {"eV": 0.26, "share_near_the_defect": 0.0}, "lowest_empty": {"eV": 4.3, "share_near_the_defect": 0.65}}}, "over_the_lowest_form_eV": {"r²SCAN": 0.32}}, {"form": "H", "emptiest_O_site_before_it_was_emptied": {"height_A": 1.57, "neighbours_A": {"Hf": [2.1, 2.11, 2.17, 2.21], "O": [2.47, 2.52, 2.57, 2.58, 2.59, 2.63]}, "next_atom_beyond_those_A": 3.25, "Voronoi_volume_A3": 11.3}, "nearest_atom_to_that_site_now_A": 1.95, "levels": {"r²SCAN": {"highest_filled": {"eV": 0.18, "share_near_the_defect": 0.0}, "lowest_empty": {"eV": 4.45, "share_near_the_defect": 0.64}}}, "over_the_lowest_form_eV": {"r²SCAN": 0.37}}, {"form": "I", "emptiest_O_site_before_it_was_emptied": {"height_A": 0.31, "neighbours_A": {"Hf": [2.05, 2.06, 2.14]}, "next_atom_beyond_those_A": 2.56, "Voronoi_volume_A3": 12.9}, "nearest_atom_to_that_site_now_A": 2.11, "levels": {"r²SCAN": {"highest_filled": {"eV": 0.17, "share_near_the_defect": 0.0}, "lowest_empty": {"eV": 4.0, "share_near_the_defect": 0.75}}}, "over_the_lowest_form_eV": {"r²SCAN": 0.6}}, {"form": "J", "emptiest_O_site_before_it_was_emptied": {"height_A": 0.31, "neighbours_A": {"Hf": [2.05, 2.06, 2.14]}, "next_atom_beyond_those_A": 2.56, "Voronoi_volume_A3": 12.9}, "nearest_atom_to_that_site_now_A": 2.18, "levels": {"r²SCAN": {"highest_filled": {"eV": 0.17, "share_near_the_defect": 0.0}, "lowest_empty": {"eV": 4.08, "share_near_the_defect": 0.72}}}, "over_the_lowest_form_eV": {"r²SCAN": 0.61}}], "main_hops": [{"hop": 1, "between_forms": ["A", "I"], "atoms_that_move_A": [["O", 1.59]], "O_at_the_top": {"height_A": 0.96, "neighbours_A": {"Hf": [1.98, 2.0]}, "next_atom_beyond_those_A": 2.58, "Voronoi_volume_A3": 14.8, "Bader_charge_e": -1.35}, "levels": {"r²SCAN": {"highest_filled": {"eV": 0.18, "share_near_the_defect": 0.0}, "lowest_empty": {"eV": 4.18, "share_near_the_defect": 0.74}}}, "top_over_its_two_ends_eV": {"r²SCAN": [0.67, 0.07]}, "top_over_the_lowest_form_eV": {"r²SCAN": 0.67}}, {"hop": 2, "between_forms": ["J", "B"], "atoms_that_move_A": [["O", 1.59]], "O_at_the_top": {"height_A": 0.88, "neighbours_A": {"Hf": [1.98, 2.02]}, "next_atom_beyond_those_A": 2.71, "Voronoi_volume_A3": 15.7, "Bader_charge_e": -1.35}, "levels": {"r²SCAN": {"highest_filled": {"eV": 0.16, "share_near_the_defect": 0.0}, "lowest_empty": {"eV": 4.26, "share_near_the_defect": 0.7}}}, "top_over_its_two_ends_eV": {"r²SCAN": [0.07, 0.58]}, "top_over_the_lowest_form_eV": {"r²SCAN": 0.68}}, {"hop": 3, "between_forms": ["B", "J"], "atoms_that_move_A": [["O", 1.94]], "O_at_the_top": {"height_A": 0.97, "neighbours_A": {"Hf": [2.02, 2.34, 2.52], "O": [2.55, 2.63]}, "next_atom_beyond_those_A": 2.74, "Voronoi_volume_A3": 14.5, "Bader_charge_e": -1.39}, "levels": {"r²SCAN": {"highest_filled": {"eV": 0.16, "share_near_the_defect": 0.0}, "lowest_empty": {"eV": 4.05, "share_near_the_defect": 0.74}}, "HSE06": {"highest_filled": {"eV": 0.17, "share_near_the_defect": 0.0}, "lowest_empty": {"eV": 5.07, "share_near_the_defect": 0.74}}}, "top_over_its_two_ends_eV": {"r²SCAN": [0.75, 0.24]}, "top_over_the_lowest_form_eV": {"r²SCAN": 0.85}}, {"hop": 4, "between_forms": ["C", "I"], "atoms_that_move_A": [["O", 1.97]], "O_at_the_top": {"height_A": 0.04, "neighbours_A": {"Hf": [1.94, 1.95]}, "next_atom_beyond_those_A": 2.58, "Voronoi_volume_A3": 15.9, "Bader_charge_e": -1.34}, "levels": {"r²SCAN": {"highest_filled": {"eV": 0.17, "share_near_the_defect": 0.0}, "lowest_empty": {"eV": 4.29, "share_near_the_defect": 0.57}}}, "top_over_its_two_ends_eV": {"r²SCAN": [0.7, 0.3]}, "top_over_the_lowest_form_eV": {"r²SCAN": 0.9}}, {"hop": 5, "between_forms": ["A", "C"], "atoms_that_move_A": [["O", 2.74], ["O", 0.91]], "O_at_the_top": {"height_A": 0.74, "neighbours_A": {"Hf": [1.98, 2.31], "O": [2.47]}, "next_atom_beyond_those_A": 2.71, "Voronoi_volume_A3": 15.0, "Bader_charge_e": -1.36}, "levels": {"r²SCAN": {"highest_filled": {"eV": 0.17, "share_near_the_defect": 0.0}, "lowest_empty": {"eV": 4.11, "share_near_the_defect": 0.79}}, "HSE06": {"highest_filled": {"eV": 0.19, "share_near_the_defect": 0.0}, "lowest_empty": {"eV": 5.16, "share_near_the_defect": 0.8}}}, "top_over_its_two_ends_eV": {"r²SCAN": [1.29, 1.09]}, "top_over_the_lowest_form_eV": {"r²SCAN": 1.29}}], "lowest_route_along_[010]": {"hops_in_a_repeat": 3, "repeat_A": {"[010]": 5.18, "[-101]": 0.0}, "highest_hop": 5, "migration_barrier_eV": {"r²SCAN": 1.29, "HSE06": 1.34, "DD-PBE0": 1.32, "PBEsol": 1.21}}, "lowest_route_along_[-101]": {"hops_in_a_repeat": 4, "repeat_A": {"[010]": 0.0, "[-101]": 7.94}, "highest_hop": 3, "migration_barrier_eV": {"r²SCAN": 0.85, "HSE06": 0.89, "DD-PBE0": 0.88, "PBEsol": 0.77}}}], "result": {"in the perfect crystal": {"migration_barrier_eV": {"r²SCAN": 0.81, "HSE06": 0.84, "DD-PBE0": 0.83, "PBEsol": 0.77}}, "along [010]": {"migration_barrier_eV": {"r²SCAN": 1.29, "HSE06": 1.34, "DD-PBE0": 1.32, "PBEsol": 1.21}}, "along [-101]": {"migration_barrier_eV": {"r²SCAN": 0.85, "HSE06": 0.89, "DD-PBE0": 0.88, "PBEsol": 0.77}}, "easiest_direction_less_the_perfect_crystal_eV": {"r²SCAN": 0.04, "HSE06": 0.05, "DD-PBE0": 0.04, "PBEsol": -0.01}, "agreement": "In r²SCAN, HSE06, DD-PBE0 and PBEsol the difference is within 0.05 eV of zero. A charged cell gives no segregation energy, so this doesn't say whether the boundary carries more or less than the crystal. A barrier can be higher only because the defect is bound.", "log10_rates": {"about": "The common logarithm of (kT/h) exp(−E/kT), per second, with that migration barrier as E. The prefactor is assumed, and entropies and correlation are left out, so it may be off by a few powers of ten. It's for a defect that is already there.", "at_400_C": {"easiest direction": {"r²SCAN": 6.8, "HSE06": 6.5, "DD-PBE0": 6.6, "PBEsol": 7.4, "spread": 0.9}, "perfect crystal": {"r²SCAN": 7.1, "HSE06": 6.9, "DD-PBE0": 6.9, "PBEsol": 7.4, "spread": 0.5}}, "at_1000_C": {"easiest direction": {"r²SCAN": 10.1, "HSE06": 9.9, "DD-PBE0": 9.9, "PBEsol": 10.4, "spread": 0.5}, "perfect crystal": {"r²SCAN": 10.2, "HSE06": 10.1, "DD-PBE0": 10.1, "PBEsol": 10.4, "spread": 0.3}}}}, "structures": {"of": "the O vacancy, at the boundary, relaxed in r²SCAN", "cell_A": [[5.1817, 7.9432, 0.0], [-5.1817, 7.9432, 0.0], [0.0, 0.0, 33.8204]], "boundary_at_z_A": 16.91, "symbols": "Hf Hf Hf Hf Hf Hf Hf Hf Hf Hf Hf Hf O O O O O O O O O O O O O O O O O O O O O O O O Hf Hf Hf Hf Hf Hf Hf Hf Hf Hf Hf Hf Hf Hf Hf Hf Hf Hf Hf Hf Hf Hf Hf Hf Hf Hf Hf Hf Hf Hf Hf Hf Hf Hf Hf Hf Hf Hf Hf Hf Hf Hf Hf Hf Hf Hf Hf Hf Hf Hf Hf Hf Hf Hf Hf Hf Hf Hf Hf Hf Hf Hf Hf Hf Hf Hf Hf Hf O O O O O O O O O O O O O O O O O O O O O O O O O O O O O O O O O O O O O O O O O O O O O O O O O O O O O O O O O O O O O O O O O O O O O O O O O O O O O O O O O O O O O O O O O O O O O O O O O O O O O O O O O O O O O O O O O O O O O O O O O O O O O O O O O O O O O O O", "lowest_form_A": [[2.46, 0.02, 0.13], [4.99, 5.44, 1.63], [0.19, 2.0, 1.74], [0.19, 5.97, 32.08], [4.99, 1.47, 32.19], [2.46, 3.99, 33.69], [2.46, 7.96, 0.13], [4.99, 13.39, 1.63], [0.19, 9.94, 1.74], [0.19, 13.91, 32.08], [4.99, 9.41, 32.19], [2.46, 11.93, 33.69], [1.34, 6.0, 0.19], [4.13, 1.2, 0.31], [3.58, 6.89, 1.5], [1.24, 3.82, 1.57], [3.8, 3.7, 1.83], [1.56, 0.46, 1.91], [1.56, 4.44, 31.91], [3.8, 7.67, 31.99], [1.24, 7.79, 32.25], [3.58, 2.91, 32.32], [4.13, 5.17, 33.51], [1.34, 2.02, 33.63], [1.34, 13.94, 0.19], [4.13, 9.14, 0.31], [3.58, 14.83, 1.5], [1.24, 11.76, 1.57], [3.8, 11.64, 1.83], [1.56, 8.41, 1.91], [1.56, 12.38, 31.91], [3.8, 15.61, 31.99], [1.24, 15.74, 32.25], [3.58, 10.86, 32.32], [4.13, 13.11, 33.51], [1.34, 9.97, 33.63], [2.81, 7.48, 3.35], [2.38, 4.05, 3.44], [4.96, 1.6, 5.02], [0.22, 6.1, 5.13], [2.81, 3.66, 6.7], [2.36, 0.23, 6.79], [4.96, 5.73, 8.4], [0.22, 2.29, 8.49], [2.8, 7.78, 10.07], [2.37, 4.33, 10.18], [5.01, 1.91, 11.73], [0.19, 6.37, 11.91], [2.81, 3.94, 13.44], [2.52, 0.38, 13.48], [4.9, 6.08, 15.23], [0.07, 2.66, 15.24], [2.39, 8.41, 16.92], [2.81, 3.96, 17.03], [0.19, 6.4, 18.56], [5.01, 1.94, 18.74], [2.37, 4.38, 20.28], [2.79, 7.82, 20.39], [0.22, 2.35, 21.97], [4.97, 5.78, 22.07], [2.37, 0.3, 23.67], [2.81, 3.74, 23.76], [0.22, 6.2, 25.34], [4.96, 1.69, 25.44], [2.37, 4.16, 27.01], [2.81, 7.59, 27.12], [0.22, 2.11, 28.69], [4.96, 5.55, 28.8], [2.38, 0.06, 30.38], [2.81, 3.49, 30.46], [2.81, 15.42, 3.35], [2.38, 11.99, 3.44], [4.96, 9.55, 5.02], [0.22, 14.05, 5.13], [2.82, 11.61, 6.7], [2.37, 8.17, 6.81], [4.97, 13.67, 8.4], [0.23, 10.24, 8.47], [2.81, 15.73, 10.04], [2.38, 12.32, 10.17], [4.97, 9.82, 11.76], [0.19, 14.36, 11.89], [2.76, 11.9, 13.41], [2.39, 8.4, 13.55], [4.91, 14.0, 15.23], [0.18, 10.53, 15.24], [2.52, 16.28, 16.99], [2.76, 11.92, 17.06], [0.19, 14.39, 18.57], [4.98, 9.85, 18.71], [2.38, 12.36, 20.3], [2.81, 15.78, 20.43], [0.22, 10.3, 21.99], [4.97, 13.73, 22.07], [2.37, 8.25, 23.65], [2.81, 11.68, 23.76], [0.22, 14.14, 25.34], [4.96, 9.64, 25.44], [2.37, 12.1, 27.01], [2.81, 15.53, 27.12], [0.22, 10.05, 28.69], [4.96, 13.49, 28.8], [2.38, 8.0, 30.37], [2.81, 11.43, 30.46], [4.18, 1.02, 3.14], [1.27, 5.87, 3.17], [3.92, 5.66, 3.67], [0.97, 2.58, 3.69], [3.53, 3.04, 4.82], [1.32, 7.92, 4.85], [3.85, 7.72, 5.34], [1.67, 4.7, 5.36], [4.27, 5.06, 6.52], [1.26, 2.05, 6.53], [3.92, 1.84, 7.02], [0.93, 6.76, 7.06], [3.5, 7.13, 8.2], [1.33, 4.09, 8.24], [3.85, 3.9, 8.73], [1.65, 0.87, 8.72], [4.27, 1.26, 9.86], [1.27, 6.12, 9.94], [3.9, 5.96, 10.42], [0.98, 2.87, 10.45], [3.54, 3.34, 11.61], [1.35, 0.27, 11.6], [3.89, 0.09, 12.03], [1.51, 4.84, 12.18], [4.13, 5.52, 13.26], [1.36, 2.11, 13.61], [3.97, 2.06, 13.75], [0.96, 6.97, 13.82], [3.49, 7.54, 15.23], [1.26, 4.34, 15.23], [3.86, 4.16, 15.23], [0.96, 6.98, 16.64], [3.96, 2.07, 16.72], [4.13, 5.53, 17.2], [1.36, 2.13, 16.86], [1.52, 4.88, 18.28], [3.88, 0.11, 18.44], [1.35, 0.3, 18.86], [3.53, 3.36, 18.86], [0.98, 2.92, 20.01], [3.9, 6.0, 20.04], [1.26, 6.17, 20.52], [4.28, 1.29, 20.61], [1.67, 0.94, 21.73], [3.85, 3.96, 21.73], [1.33, 4.15, 22.22], [3.48, 7.16, 22.26], [0.9, 6.86, 23.39], [3.92, 1.91, 23.43], [1.25, 2.13, 23.92], [4.31, 5.1, 23.96], [1.7, 4.83, 25.08], [3.85, 7.8, 25.11], [1.33, 0.08, 25.61], [3.47, 3.06, 25.64], [0.89, 2.78, 26.76], [3.92, 5.76, 26.8], [1.26, 5.98, 27.29], [4.29, 1.03, 27.32], [1.68, 0.72, 28.46], [3.84, 3.72, 28.49], [1.32, 3.93, 28.98], [3.52, 6.98, 29.01], [0.96, 6.54, 30.13], [3.92, 1.68, 30.16], [1.27, 1.89, 30.66], [4.18, 4.98, 30.68], [4.18, 8.96, 3.14], [1.27, 13.82, 3.16], [3.92, 13.6, 3.67], [0.97, 10.52, 3.69], [3.53, 10.98, 4.82], [1.32, 15.87, 4.84], [3.85, 15.66, 5.34], [1.67, 12.64, 5.36], [4.28, 13.0, 6.52], [1.26, 9.98, 6.53], [3.92, 9.78, 7.04], [0.91, 14.71, 7.05], [3.5, 15.06, 8.17], [1.34, 12.06, 8.21], [3.86, 11.84, 8.73], [1.66, 8.81, 8.74], [4.25, 9.21, 9.91], [1.25, 14.11, 9.91], [3.91, 13.92, 10.4], [0.96, 10.87, 10.4], [3.59, 11.34, 11.58], [1.33, 8.17, 11.61], [3.88, 8.03, 12.08], [1.58, 12.92, 12.12], [4.04, 13.57, 13.3], [1.3, 10.32, 13.17], [3.94, 10.05, 13.72], [0.96, 15.01, 13.85], [3.4, 15.59, 15.23], [1.33, 12.24, 15.23], [3.87, 12.09, 15.23], [1.58, 9.14, 15.23], [0.96, 15.03, 16.6], [3.94, 10.06, 16.75], [4.04, 13.58, 17.16], [1.3, 10.35, 17.29], [1.59, 12.96, 18.34], [3.88, 8.06, 18.39], [1.33, 8.2, 18.85], [3.58, 11.36, 18.88], [0.95, 10.93, 20.05], [3.91, 13.96, 20.07], [1.25, 14.16, 20.55], [4.26, 9.24, 20.56], [1.68, 8.88, 21.71], [3.86, 11.9, 21.73], [1.34, 12.12, 22.24], [3.47, 15.09, 22.29], [0.89, 14.81, 23.4], [3.92, 9.85, 23.42], [1.26, 10.07, 23.92], [4.32, 13.04, 23.96], [1.71, 12.78, 25.08], [3.85, 15.75, 25.12], [1.33, 8.02, 25.6], [3.47, 11.01, 25.64], [0.89, 10.72, 26.76], [3.92, 13.71, 26.8], [1.26, 13.92, 27.29], [4.29, 8.98, 27.32], [1.68, 8.66, 28.46], [3.84, 11.66, 28.49], [1.32, 11.87, 28.98], [3.53, 14.92, 29.01], [0.96, 14.49, 30.14], [3.92, 9.62, 30.16], [1.27, 9.83, 30.66], [4.18, 12.92, 30.68]], "top_of_the_easiest_route_A": [[2.46, 0.02, 0.13], [4.99, 5.44, 1.63], [0.19, 2.0, 1.74], [0.19, 5.97, 32.08], [4.99, 1.47, 32.19], [2.46, 3.99, 33.69], [2.46, 7.96, 0.13], [4.99, 13.39, 1.63], [0.19, 9.94, 1.74], [0.19, 13.91, 32.08], [4.99, 9.41, 32.19], [2.46, 11.93, 33.69], [1.34, 6.0, 0.19], [4.13, 1.2, 0.31], [3.58, 6.89, 1.5], [1.24, 3.82, 1.57], [3.8, 3.7, 1.83], [1.56, 0.46, 1.91], [1.56, 4.44, 31.91], [3.8, 7.67, 31.99], [1.24, 7.79, 32.25], [3.58, 2.91, 32.32], [4.13, 5.17, 33.51], [1.34, 2.02, 33.63], [1.34, 13.94, 0.19], [4.13, 9.14, 0.31], [3.58, 14.83, 1.5], [1.24, 11.76, 1.57], [3.8, 11.64, 1.83], [1.56, 8.41, 1.91], [1.56, 12.38, 31.91], [3.8, 15.61, 31.99], [1.24, 15.74, 32.25], [3.58, 10.86, 32.32], [4.13, 13.11, 33.51], [1.34, 9.97, 33.63], [2.81, 7.47, 3.35], [2.38, 4.04, 3.44], [4.96, 1.59, 5.02], [0.22, 6.09, 5.13], [2.81, 3.64, 6.71], [2.37, 0.21, 6.8], [4.96, 5.69, 8.38], [0.22, 2.26, 8.5], [2.81, 7.74, 10.07], [2.38, 4.3, 10.2], [4.99, 1.9, 11.75], [0.21, 6.35, 11.91], [2.83, 3.91, 13.5], [2.53, 0.34, 13.52], [5.02, 6.09, 15.06], [0.11, 2.44, 15.3], [2.71, 7.99, 16.76], [2.78, 4.02, 17.0], [0.2, 6.47, 18.53], [5.04, 1.99, 18.66], [2.37, 4.42, 20.26], [2.75, 7.89, 20.4], [0.22, 2.38, 21.96], [4.95, 5.83, 22.1], [2.37, 0.34, 23.65], [2.8, 3.77, 23.75], [0.21, 6.23, 25.33], [4.96, 1.73, 25.43], [2.36, 4.18, 27.01], [2.81, 7.61, 27.11], [0.21, 2.12, 28.69], [4.96, 5.56, 28.8], [2.38, 0.07, 30.38], [2.81, 3.5, 30.46], [2.81, 15.41, 3.35], [2.38, 11.98, 3.44], [4.96, 9.53, 5.02], [0.22, 14.03, 5.13], [2.82, 11.59, 6.7], [2.38, 8.15, 6.81], [4.98, 13.64, 8.4], [0.23, 10.2, 8.48], [2.82, 15.71, 10.04], [2.39, 12.26, 10.17], [5.0, 9.76, 11.78], [0.24, 14.3, 11.81], [2.82, 11.87, 13.41], [2.34, 8.43, 13.52], [4.92, 13.94, 15.23], [0.26, 10.56, 15.26], [2.49, 16.44, 16.93], [2.75, 11.94, 17.02], [0.12, 14.42, 18.7], [4.94, 9.9, 18.7], [2.39, 12.42, 20.28], [2.82, 15.83, 20.39], [0.2, 10.36, 21.96], [4.97, 13.77, 22.06], [2.36, 8.29, 23.65], [2.8, 11.72, 23.75], [0.22, 14.18, 25.34], [4.96, 9.67, 25.43], [2.37, 12.12, 27.01], [2.81, 15.56, 27.11], [0.21, 10.06, 28.69], [4.96, 13.5, 28.8], [2.38, 8.01, 30.38], [2.81, 11.44, 30.46], [4.18, 1.01, 3.14], [1.27, 5.87, 3.17], [3.92, 5.66, 3.67], [0.97, 2.57, 3.69], [3.53, 3.02, 4.82], [1.32, 7.91, 4.85], [3.85, 7.71, 5.34], [1.68, 4.68, 5.37], [4.28, 5.03, 6.51], [1.26, 2.03, 6.53], [3.92, 1.82, 7.02], [0.92, 6.75, 7.07], [3.5, 7.09, 8.2], [1.34, 4.07, 8.24], [3.85, 3.86, 8.73], [1.68, 0.85, 8.73], [4.28, 1.22, 9.87], [1.27, 6.1, 9.95], [3.91, 5.91, 10.4], [0.97, 2.86, 10.46], [3.51, 3.28, 11.62], [1.36, 0.24, 11.56], [3.89, 0.06, 12.07], [1.56, 4.85, 12.2], [4.22, 5.42, 13.24], [1.34, 2.05, 13.56], [3.95, 2.06, 13.8], [0.92, 7.0, 13.82], [3.48, 7.42, 14.96], [1.36, 4.19, 15.19], [3.97, 4.22, 15.31], [1.08, 6.82, 16.59], [3.85, 2.08, 16.65], [4.09, 5.96, 17.08], [1.34, 2.4, 17.11], [1.6, 4.99, 18.34], [3.89, 0.15, 18.4], [1.33, 0.25, 18.75], [3.61, 3.5, 18.8], [0.98, 2.95, 20.0], [3.89, 6.03, 20.09], [1.26, 6.24, 20.52], [4.25, 1.38, 20.57], [1.65, 0.96, 21.7], [3.84, 4.0, 21.73], [1.32, 4.2, 22.21], [3.47, 7.22, 22.26], [0.9, 6.9, 23.39], [3.91, 1.95, 23.42], [1.25, 2.15, 23.91], [4.29, 5.14, 23.96], [1.69, 4.85, 25.07], [3.84, 7.84, 25.1], [1.33, 0.11, 25.61], [3.46, 3.1, 25.63], [0.89, 2.8, 26.76], [3.92, 5.79, 26.8], [1.26, 6.0, 27.28], [4.28, 1.06, 27.31], [1.68, 0.73, 28.46], [3.84, 3.73, 28.48], [1.32, 3.94, 28.98], [3.52, 6.99, 29.0], [0.96, 6.55, 30.13], [3.92, 1.68, 30.16], [1.27, 1.9, 30.66], [4.18, 4.98, 30.68], [4.18, 8.96, 3.14], [1.27, 13.81, 3.17], [3.92, 13.6, 3.67], [0.97, 10.52, 3.69], [3.53, 10.96, 4.82], [1.32, 15.85, 4.84], [3.85, 15.65, 5.34], [1.68, 12.63, 5.36], [4.29, 12.98, 6.52], [1.27, 9.96, 6.54], [3.92, 9.76, 7.04], [0.91, 14.7, 7.05], [3.5, 15.03, 8.18], [1.34, 12.02, 8.21], [3.87, 11.81, 8.73], [1.68, 8.79, 8.75], [4.28, 9.15, 9.9], [1.27, 14.06, 9.89], [3.92, 13.89, 10.41], [0.95, 10.84, 10.41], [3.59, 11.26, 11.58], [1.33, 8.17, 11.6], [3.86, 7.97, 12.08], [1.62, 12.84, 12.08], [4.08, 13.49, 13.3], [1.27, 10.3, 13.26], [3.94, 9.99, 13.73], [1.1, 14.83, 13.69], [3.45, 15.51, 15.27], [1.41, 12.33, 15.12], [3.96, 11.99, 15.26], [1.66, 9.12, 15.41], [0.79, 15.99, 15.94], [3.87, 9.95, 16.78], [4.11, 13.56, 17.15], [1.04, 10.77, 17.22], [1.63, 13.21, 18.19], [3.89, 8.09, 18.5], [1.35, 8.27, 18.74], [3.54, 11.4, 18.85], [0.96, 11.0, 20.01], [3.91, 14.0, 20.05], [1.24, 14.18, 20.56], [4.24, 9.31, 20.58], [1.64, 8.94, 21.7], [3.84, 11.95, 21.71], [1.33, 12.16, 22.23], [3.49, 15.16, 22.26], [0.9, 14.84, 23.4], [3.91, 9.9, 23.41], [1.25, 10.11, 23.91], [4.3, 13.09, 23.94], [1.69, 12.8, 25.08], [3.85, 15.78, 25.1], [1.33, 8.05, 25.6], [3.47, 11.04, 25.64], [0.89, 10.74, 26.76], [3.92, 13.73, 26.79], [1.26, 13.94, 27.29], [4.28, 9.0, 27.31], [1.68, 8.67, 28.45], [3.84, 11.68, 28.48], [1.32, 11.88, 28.98], [3.52, 14.93, 29.0], [0.96, 14.49, 30.13], [3.92, 9.63, 30.16], [1.27, 9.84, 30.66], [4.18, 12.93, 30.68]]}, "run_times": ["search for forms and paths on the learned potential PET-MAD (239 atoms): 5,707 s on 16 vCPUs (AMD EPYC).", "r²SCAN relaxations of forms, paths and saddles in the DFT code, 33 runs (239 atoms): 164 to 999 s each on 16 vCPUs (AMD EPYC).", "search for forms and paths on the learned potential PET-MAD, 7 runs (239 atoms): 2 to 986 s each on 8 vCPUs (AMD EPYC, Intel Xeon).", "r²SCAN single point, with a search for lower electronic states, in the DFT code, 15 runs (239 atoms): 25 to 32 s each on one H200.", "HSE06 stresses of the perfect crystal, for its lattice, in the DFT code (12 atoms): 42 s on 16 vCPUs (AMD EPYC).", "HSE06 single point, with a search for lower electronic states, in the DFT code, 6 runs (239 to 240 atoms): 74 to 86 s each on one H200.", "r²SCAN electronic permittivity of the perfect crystal (12 atoms): 29 s on 16 vCPUs (AMD EPYC).", "DD-PBE0 stresses of the perfect crystal, for its lattice, in the DFT code (12 atoms): 34 s on 16 vCPUs (AMD EPYC).", "DD-PBE0 single point, with a search for lower electronic states, in the DFT code, 7 runs (239 to 240 atoms): 83 to 99 s each on one H200.", "PBEsol stresses of the perfect crystal, for its lattice, in the DFT code (12 atoms): 10 s on 16 vCPUs (AMD EPYC).", "PBEsol single point, with a search for lower electronic states, in the DFT code, 3 runs (239 to 240 atoms): 18 to 21 s each on one H200.", "PBEsol single point, with a search for lower electronic states, in the DFT code, 2 runs (239 to 240 atoms): 17 to 19 s each on one H100.", "r²SCAN single point, with a search for lower electronic states, in the DFT code, 2 runs (240 atoms): 27 to 28 s each on one H100.", "HSE06 single point, with a search for lower electronic states, in the DFT code (240 atoms): 80 s on one H100.", "r²SCAN band edges of the perfect crystal (12 atoms): 5 s on 16 vCPUs (AMD EPYC).", "HSE06 band edges of the perfect crystal (12 atoms): 14 s on 16 vCPUs (AMD EPYC).", "DD-PBE0 band edges of the perfect crystal (12 atoms): 16 s on 16 vCPUs (AMD EPYC).", "PBEsol band edges of the perfect crystal (12 atoms): 4 s on 16 vCPUs (AMD EPYC).", "r²SCAN single point, with a search for lower electronic states, in the DFT code, 3 runs (239 atoms): 529 to 610 s each on 16 vCPUs (AMD EPYC).", "PBEsol single point, with a search for lower electronic states, in the DFT code, 2 runs (239 atoms): 308 to 319 s each on 16 vCPUs (AMD EPYC)."]}